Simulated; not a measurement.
{"series": "Paramagnetic defects on a site of Al in α-Al₂O₃, at the charge +2", "what_changes": "what is there (a small v is a vacancy)", "about": "These values are gathered from the members' own records, and the series may have further members that aren't given here. A pair of members is compared in the methods that have both. The methods disagree on it if two put it in opposite orders, each by more than any stated margin, and it's otherwise too close to tell if one is within that margin. Signs are counted likewise. A percentage is null where the mean size is within the margin. Agreement between methods doesn't show that they're right.", "quantities": [{"quantity": "the principal hyperfine coupling of ²⁷Al, for the shell and along the axis where it's largest in HSE06, in MHz", "methods_and_checks": ["These are calculated by DFT in VASP, in HSE06, a dielectric-dependent PBE0, r²SCAN and PBEsol, all at HSE06's static structure, with no spin–orbit coupling. Even in the hybrids, a small isotropic part can be off by tens of per cent or more for that reason, as each record's tests on radicals show. Each cell has one k-point. For the same spin density a coupling goes as 1/S. Against measured couplings, HSE06's median error in size was 7% for nuclei other than transition-metal guests' own, which passed our check, and 39% for those, which missed it: d³ and d⁵ ions were too small, and the d⁷ and d⁸ ions of Co, Ni and Cu too large."], "members": [{"member": "Be_Al, S = 3/2", "note": "another state is close", "HSE06": -12.7, "DD-PBE0": -13.1, "r²SCAN": -12.0, "PBEsol": -10.9}, {"member": "C_Al, S = 1/2", "HSE06": -27.6, "DD-PBE0": -28.4, "r²SCAN": -24.5, "PBEsol": -19.7}, {"member": "Ca_Al, S = 3/2", "note": "another state is close", "HSE06": -8.81, "DD-PBE0": -9.76, "r²SCAN": -6.89, "PBEsol": -5.5}, {"member": "Cr_Al, S = 1/2", "note": "a core term was replaced from the other methods", "HSE06": 18.4, "DD-PBE0": 17.7, "r²SCAN": 20.2, "PBEsol": 23.6}, {"member": "Fe_Al, S = 3/2", "HSE06": 5.66, "DD-PBE0": 6.02, "r²SCAN": 5.03, "PBEsol": 5.34}, {"member": "Hg_Al, S = 1/2", "HSE06": -11.3, "DD-PBE0": -12.0, "r²SCAN": -10.3, "PBEsol": -8.34}, {"member": "Ir_Al, S = 1", "note": "the PAW file's error in its metal's a is large", "HSE06": 9.42, "DD-PBE0": 9.11, "r²SCAN": 9.79, "PBEsol": 11.4}, {"member": "La_Al, S = 1", "HSE06": -10.4, "DD-PBE0": -11.6, "r²SCAN": -7.9, "PBEsol": -5.85}, {"member": "Mo_Al, S = 1/2", "HSE06": 22.6, "DD-PBE0": 21.4, "r²SCAN": 23.9, "PBEsol": 28.9}, {"member": "Os_Al, S = 3/2", "note": "the PAW file's error in its metal's a is large", "HSE06": 7.69, "DD-PBE0": 7.37, "r²SCAN": 8.03, "PBEsol": 9.42}, {"member": "Pt_Al, S = 1/2", "note": "the PAW file's error in its metal's a is large", "HSE06": -10.4, "DD-PBE0": -11.4, "r²SCAN": -9.06, "PBEsol": -7.15}, {"member": "Re_Al, S = 1", "HSE06": 11.1, "DD-PBE0": 10.6, "r²SCAN": 12.2, "PBEsol": 13.8}, {"member": "Rh_Al, S = 1", "HSE06": 6.69, "DD-PBE0": 6.53, "r²SCAN": 7.06, "PBEsol": 8.41}, {"member": "Ru_Al, S = 3/2", "HSE06": 6.36, "DD-PBE0": 6.15, "r²SCAN": 6.67, "PBEsol": 7.73}, {"member": "Tc_Al, S = 1", "HSE06": 10.6, "DD-PBE0": 10.1, "r²SCAN": 11.3, "PBEsol": 13.0}, {"member": "v_Al, S = 3/2", "note": "perhaps not the lowest state", "HSE06": -9.58, "DD-PBE0": -9.98, "r²SCAN": -8.3, "PBEsol": -6.73}], "agreement": {"margin": 1.0, "all methods": {"on_each_member's_sign": {"agree": 16, "disagree": 0}, "on_each_pair's_order": {"agree": 107, "disagree": 0, "too_close_to_tell": 13}}, "DD-PBE0 against HSE06": {"on_each_member's_sign": {"agree": 16, "disagree": 0}, "on_each_pair's_order": {"agree": 108, "disagree": 0, "too_close_to_tell": 12}, "mean_difference": -0.562, "mean_absolute_difference_as_percent_of_the_mean_size": 5.1, "mean_absolute_difference_in_changes_between_members_as_percent_of_their_mean_size": 3.1}, "r²SCAN against HSE06": {"on_each_member's_sign": {"agree": 16, "disagree": 0}, "on_each_pair's_order": {"agree": 110, "disagree": 0, "too_close_to_tell": 10}, "mean_difference": 1.09, "mean_absolute_difference_as_percent_of_the_mean_size": 9.9, "mean_absolute_difference_in_changes_between_members_as_percent_of_their_mean_size": 6.8}, "PBEsol against HSE06": {"on_each_member's_sign": {"agree": 16, "disagree": 0}, "on_each_pair's_order": {"agree": 109, "disagree": 0, "too_close_to_tell": 11}, "mean_difference": 3.11, "mean_absolute_difference_as_percent_of_the_mean_size": 26.6, "mean_absolute_difference_in_changes_between_members_as_percent_of_their_mean_size": 14.5}}}, {"quantity": "the principal hyperfine coupling of ¹⁷O, for the shell and along the axis where it's largest in HSE06, in MHz", "methods_and_checks": ["These are calculated by DFT in VASP, in HSE06, a dielectric-dependent PBE0, r²SCAN and PBEsol, all at HSE06's static structure, with no spin–orbit coupling. Even in the hybrids, a small isotropic part can be off by tens of per cent or more for that reason, as each record's tests on radicals show. Each cell has one k-point. For the same spin density a coupling goes as 1/S. Against measured couplings, HSE06's median error in size was 7% for nuclei other than transition-metal guests' own, which passed our check, and 39% for those, which missed it: d³ and d⁵ ions were too small, and the d⁷ and d⁸ ions of Co, Ni and Cu too large."], "members": [{"member": "Be_Al, S = 3/2", "note": "another state is close", "HSE06": -97.0, "DD-PBE0": -104.0, "r²SCAN": -101.0, "PBEsol": -64.8}, {"member": "C_Al, S = 1/2", "HSE06": -290.0, "DD-PBE0": -309.0, "r²SCAN": -297.0, "PBEsol": -190.0}, {"member": "Ca_Al, S = 3/2", "note": "another state is close", "HSE06": -70.8, "DD-PBE0": -74.0, "r²SCAN": -72.2, "PBEsol": -53.2}, {"member": "Cr_Al, S = 1/2", "note": "a core term was replaced from the other methods", "HSE06": 29.1, "DD-PBE0": 30.3, "r²SCAN": 25.5, "PBEsol": 19.9}, {"member": "Fe_Al, S = 3/2", "HSE06": -17.6, "DD-PBE0": -17.9, "r²SCAN": -19.1, "PBEsol": -15.0}, {"member": "Hg_Al, S = 1/2", "HSE06": -152.0, "DD-PBE0": -163.0, "r²SCAN": -154.0, "PBEsol": -117.0}, {"member": "Ir_Al, S = 1", "note": "the PAW file's error in its metal's a is large", "HSE06": -28.7, "DD-PBE0": -30.2, "r²SCAN": -34.1, "PBEsol": -21.1}, {"member": "La_Al, S = 1", "HSE06": -119.0, "DD-PBE0": -127.0, "r²SCAN": -118.0, "PBEsol": -81.8}, {"member": "Mo_Al, S = 1/2", "HSE06": -25.3, "DD-PBE0": -25.7, "r²SCAN": -30.8, "PBEsol": -23.2}, {"member": "Os_Al, S = 3/2", "note": "the PAW file's error in its metal's a is large", "HSE06": -12.6, "DD-PBE0": -12.9, "r²SCAN": -16.7, "PBEsol": -10.4}, {"member": "Pt_Al, S = 1/2", "note": "the PAW file's error in its metal's a is large", "HSE06": -145.0, "DD-PBE0": -166.0, "r²SCAN": -127.0, "PBEsol": -89.5}, {"member": "Re_Al, S = 1", "HSE06": -13.7, "DD-PBE0": -14.0, "r²SCAN": -17.6, "PBEsol": -11.9}, {"member": "Rh_Al, S = 1", "HSE06": -40.2, "DD-PBE0": -43.5, "r²SCAN": -42.5, "PBEsol": -27.1}, {"member": "Ru_Al, S = 3/2", "HSE06": -15.2, "DD-PBE0": -15.6, "r²SCAN": -18.9, "PBEsol": -12.5}, {"member": "Tc_Al, S = 1", "HSE06": -15.9, "DD-PBE0": -16.1, "r²SCAN": -18.9, "PBEsol": -14.0}, {"member": "v_Al, S = 3/2", "note": "perhaps not the lowest state", "HSE06": -98.7, "DD-PBE0": -104.0, "r²SCAN": -106.0, "PBEsol": -70.7}], "agreement": {"margin": 1.0, "all methods": {"on_each_member's_sign": {"agree": 16, "disagree": 0}, "on_each_pair's_order": {"agree": 112, "disagree": 2, "too_close_to_tell": 6}}, "DD-PBE0 against HSE06": {"on_each_member's_sign": {"agree": 16, "disagree": 0}, "on_each_pair's_order": {"agree": 117, "disagree": 1, "too_close_to_tell": 2}, "mean_difference": -5.0, "mean_absolute_difference_as_percent_of_the_mean_size": 7.0, "mean_absolute_difference_in_changes_between_members_as_percent_of_their_mean_size": 8.4}, "r²SCAN against HSE06": {"on_each_member's_sign": {"agree": 16, "disagree": 0}, "on_each_pair's_order": {"agree": 116, "disagree": 0, "too_close_to_tell": 4}, "mean_difference": -2.23, "mean_absolute_difference_as_percent_of_the_mean_size": 6.3, "mean_absolute_difference_in_changes_between_members_as_percent_of_their_mean_size": 5.8}, "PBEsol against HSE06": {"on_each_member's_sign": {"agree": 16, "disagree": 0}, "on_each_pair's_order": {"agree": 116, "disagree": 1, "too_close_to_tell": 3}, "mean_difference": 20.6, "mean_absolute_difference_as_percent_of_the_mean_size": 29.8, "mean_absolute_difference_in_changes_between_members_as_percent_of_their_mean_size": 33.7}}}]}